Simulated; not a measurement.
{"formula": "Mg3MnN3", "space_group": "Cmcm", "property": "band gap", "method": {"name": "HSE06, without phonons or spin–orbit coupling", "program": "dft", "known_error": "In our tests on 44 magnetic insulators of 3d metals, HSE06 missed the measured gap, mostly an edge of absorption, by 0.7 eV on average, and was usually too wide."}, "notes": ["HSE06's band edges were sought on its k-mesh, at points where the ground state's bands lie at or near their edges, and where its own levels pointed to a narrower gap. So a place that symmetry doesn't fix is usually taken from those bands, and is only rough.", "Coordinates of k are in the reciprocal axes of the conventional cell.", "The remaining notes are on the crystal's structure and ground state.", "r²SCAN can choose the wrong magnetic order, or give one to a crystal that really has none."], "caution": "The crystal's structure or ground state is in some doubt; see the notes after the results.", "structure": {"cell": {"a": 7.752, "b": 9.628, "c": 4.32}, "sites": [["Mg", "4c", 0, 0.1055, 0.25], ["Mg", "8g", 0.2221, 0.3899, 0.25], ["Mn", "4c", 0, 0.6962, 0.25], ["N", "4c", 0, 0.8815, 0.25], ["N", "8g", 0.204, 0.617, 0.25]], "relaxed_in": "r²SCAN", "starting_structure": "a guess, made by putting other elements into another crystal's structure, and relaxing or resizing it with learned potentials"}, "values": {"band_gap_eV": 1.66, "gap_type": "indirect, but nearly direct", "valence_top_at": "near k = (0.33, 0, 0.5)", "conduction_bottom_at": "zone-boundary point k = (0, 0, 0.5)", "least_direct_gap_eV": 1.67, "least_direct_gap_at": "zone-boundary point k = (0, 0, 0.5)"}, "ground_state": {"method": "r²SCAN", "program": "dft", "energy_above_hull_meV_per_atom": 83, "band_gap_eV": 0.98, "magnetic_order": "antiferromagnetic"}, "notes_on_the_results": {"notes": ["At their nearest, the two edges' k-points lie 0.27 Å⁻¹ apart.", "The remaining notes are on the crystal's structure and ground state.", "Learned potentials relaxed some other structures of this formula and put them higher, and DFT didn't calculate them, so one may still be lower."]}, "run_times": {"this_property": ["HSE06 single point with band energies (14 atoms, 54 k-points, bands at 9 k-points, spin-polarised): 54 s on 16 vCPUs (AMD EPYC)."]}}